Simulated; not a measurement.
{"material": "R-3m MoB₂(10-14) on P4mm BaTiO₃(210)", "family": "metals on semiconductors and insulators", "design": {"substrate": "BaTiO3", "film": "MoB2", "fit": 1}, "method": "One abrupt interface between two stoichiometric slabs in vacuum, at 0 K, with the film strained to the substrate. Indices are on the axes of each space group's standard setting. Each crystal was relaxed beforehand in r²SCAN+rVV10 in VASP. The learned potential PET-MAD ranked its faces and endings, and with D3 chose the arrangement, and but for magnetic metals and some other magnets set the film's thinning and inner displacements and each slab's far face, which DFT holds as they are. r²SCAN+rVV10 in our DFT code (PAW, 480 eV, dipole correction) relaxed up to 6 Å on each side of the interface, and the same atoms of each slab alone, for up to three pairs of endings. The values are those of the pair with the highest work of separation less the cost of its two cuts, which is the potential's less what the bare slabs gain in DFT. Band edges are those of the unstrained bulk crystals in HSE06, plus any spin–orbit shift from r²SCAN in VASP, lined up by the atoms' potentials in each slab's middle, and followed to the interface along any field there.", "check_against_measurements": {"summary": "The barriers were compared with published measurements on 249 pairs, whatever face was measured and with a pair's two barriers related by its measured gap, and were 0.45 eV off for electrons and 0.53 for holes (root mean square), with the largest misses on wide gaps. Their differences between two substrates under one metal beat predicting none, though for electrons only narrowly without the gaps of over 5 eV, but those between two metals on one substrate didn't: they were 0.44 eV off against 0.38, though 70% of those measured at 0.2 eV or more had the right sign. The works were compared with those of 62 pairs, mostly from liquid drops on ceramics or glass and then raised by 28% (the median by which the solid metals' calculated surface energies exceed their liquids' measured surface tensions), and were 0.76 J/m² too high on average, most of all on nitrides, SiC and diamond, and their differences were worse than predicting none (1.04 against 0.54 J/m²). The dipole is unchecked. Where two metals' barriers were calculated to differ by 0.65 eV or more, the measured difference was typically a third of that, so a ranking of metals is the calculation's, and may not hold in real contacts. The 25 electron barriers that were calculated at 0.6 eV or less, with 1.5 eV or more for holes, were 0.5 eV too low on average. About a fifth of the library was added after this comparison: most of its magnets, ordered alloys and semimetals, every crystal of over 24 atoms, and those with Pr, Nd or a noble gas. Eleven electron barriers with those metals, seven of them Cr's, were then 0.77 eV off, or 0.43 without Cr on BN, which was 2.2 eV too low. Three more were stopped unfinished.", "properties": {"electron barrier": {"bar": "missed, with an error in a change of substrate of 0.63 eV, against a bar of 0.40 and 1.31 for predicting no change", "least_change_taken_as_resolved": "0.65 eV"}, "hole barrier": {"bar": "missed, with an error in a change of substrate of 0.80 eV, against a bar of 0.40 and 1.71 for predicting no change", "least_change_taken_as_resolved": "0.8 eV"}}, "failed": {"a barrier's change between two metals on one substrate": "an error of 0.44 eV, against a bar of 0.40 and 0.38 for predicting no change", "work of separation": "an error in a change of 1.04 J/m², against a bar of 0.45 and 0.54 for predicting no change"}}, "known_limit": "Against measurements of liquid metals on crystals with a gap, this method's works of separation did worse than predicting no change. They are those of ideal, clean faces, and can be many times the measured ones, above all on diamond, SiC and nitrides.", "warnings": ["Nothing tests how far the two crystals would react in time, or whether this interface could be grown. Other faces, endings or oxygen contents can give very different values."], "caution": "Some of these results are doubtful; see the notes after them.", "substrate": {"formula": "BaTiO3", "space_group": "P4mm", "lattice_lengths_A": [3.976, 3.976, 4.038], "face": "(210)", "cells_in_the_ending": 1, "outer_planes_before_relaxing": "TiO₂, BaO at 0.9 Å, TiO₂ at 1.8 Å, BaO at 2.7 Å", "on_the_relaxed_bare_face": "each element's outermost atom lies at a depth of 0.0 Å for O, 0.4 Å for Ti and 1.1 Å for Ba", "hse06_gap_eV": 3.28, "r2scan_rvv10_gap_without_spin_orbit_coupling_eV": 2.21, "spin_orbit_coupling_included": true, "bare_ionisation_energy_eV": 6.37, "bare_electron_affinity_eV": 3.09}, "film": {"formula": "MoB2", "space_group": "R-3m", "lattice_lengths_A": [3.009, 3.009, 20.905], "face": "(10-14)", "cells_in_the_ending": 1, "outer_planes_before_relaxing": "MoB₂, MoB₂ at 1.0 Å, MoB₂ at 2.4 Å", "on_the_relaxed_bare_face": "each element's outermost atom lies at a depth of 0.0 Å for B and 0.1 Å for Mo", "note": "The lattice lengths are the unstrained crystal's, and the bare levels the strained film's.", "bare_work_function_eV": 4.79}, "fit": "3 cells of MoB₂(10-14) on 2 of BaTiO₃(210), with [20-2-1] along [001], in 71.8 Å² and 200 atoms; the film is strained by +3.7% and −1.5% in the plane and −0.4% along its normal", "values": {"electron_barrier_eV": 0.28, "hole_barrier_eV": 3.01, "work_of_separation_J_per_m2": 1.62, "shortest_distance_across_A": 1.41, "interface_dipole_eV": 1.43}, "standard_errors": {"electron_barrier_eV": 0.2, "hole_barrier_eV": 0.2, "interface_dipole_eV": 0.2}, "definitions": {"electron_barrier_eV": "The substrate's conduction edge less the Fermi level.", "hole_barrier_eV": "The Fermi level less the substrate's valence edge.", "work_of_separation_J_per_m2": "The energy to part the interface into two relaxed slabs, with the film still strained.", "shortest_distance_across_A": "The shortest distance between an atom of the substrate and one of the film.", "interface_dipole_eV": "How far joining raises the film's levels against the substrate's, from where a common vacuum level puts them.", "standard_errors": "Rough allowances for tied endings, a field in a slab, charge in r²SCAN's bands or a semimetal's gap on the k-mesh. They aren't statistical, and leave out the method's own error."}, "search": ["the learned potential PET-MAD, with D3's dispersion, relaxed 32 placings of 2 pairs of endings, and has a work of separation of 1.70 J/m² for this one", "BaTiO₃ ends, before relaxing and in one cell of its face, in TiO₂, BaO at 0.9 Å, TiO₂ at 1.8 Å, BaO at 2.7 Å", "MoB₂ ends, before relaxing and in one cell of its face, in MoB₂, MoB₂ at 1.0 Å, MoB₂ at 2.4 Å"], "other_endings": ["in the same DFT with BaTiO₃ ending in BaO, TiO₂ at 0.9 Å, BaO at 1.8 Å, TiO₂ at 2.7 Å, which ranks 0.34 J/m² behind: electron barrier 0.02 eV, hole barrier 3.26 eV, dipole +2.92 eV and work of separation 1.29 J/m², with a bare ionisation energy of 5.13 eV for BaTiO₃ and B–O nearest across (its joined cell's furthest atom, of O, moved 0.66 Å; less sure, for charge in r²SCAN's own bands)"], "bonding": "shortest distance across 1.41 Å (B–O, the film's atom first); contacts within 1.17 times their covalent radii and 0.7 Å of both atoms' shortest: B–O 2.8 per nm² at 1.41–1.43 Å, Mo–O 1.4 per nm² at 2.02 Å, B–Ti 8.4 per nm² at 2.37–2.80 Å, Mo–Ba 2.8 per nm² at 2.99–3.66 Å", "structure": {"cell_A": [[8.076, 0.0, 0.0], [0.0, 8.891, 0.0], [0.0, 0.0, 44.8]], "symbols": "Ba O Ti O O Ba O Ti O O Ba O Ti O O Ba O Ti O O Ba O Ti O O Ba O Ti O O Ba O Ti O O Ba O Ti O O Ba O Ti O O Ba O Ti O O Ba O Ti O O Ba O Ti O O Ba O Ti O O Ba O Ti O O Ba O Ti O O Ba O Ti O O Ba O Ti O O Ba O Ti O O Ba O Ti O O Ba O Ti O O Ba O Ti O O Ba O Ti O O B Mo B B Mo B B Mo B B Mo B B Mo B B Mo B B Mo B B Mo B B Mo B B Mo B B Mo B B Mo B B Mo B B Mo B B Mo B B Mo B B Mo B B Mo B B Mo B B Mo B B Mo B B Mo B B Mo B B Mo B B Mo B B Mo B B Mo B B Mo B B Mo B B Mo B", "substrate_atoms": 110, "positions_from_the_learned_potential_A": [[8.05, 5.44, 7.34], [1.96, 1.15, 7.21], [2.06, 2.57, 8.19], [3.97, 2.9, 8.0], [1.98, 7.04, 8.07], [0.01, 0.02, 8.64], [1.96, 4.55, 8.8], [2.05, 6.31, 9.78], [3.96, 6.26, 9.81], [1.97, 1.81, 9.85], [0.01, 3.61, 10.75], [1.95, 8.04, 10.69], [2.11, 0.86, 11.61], [3.94, 0.89, 11.57], [1.97, 5.32, 11.61], [0.01, 7.11, 12.48], [1.97, 2.67, 12.48], [2.09, 4.45, 13.37], [3.95, 4.45, 13.37], [1.97, 0.0, 13.37], [0.01, 1.78, 14.26], [1.97, 6.22, 14.26], [2.09, 8.0, 15.15], [3.95, 8.0, 15.15], [1.97, 3.56, 15.15], [0.01, 5.33, 16.04], [1.97, 0.89, 16.04], [2.09, 2.67, 16.93], [3.95, 2.67, 16.93], [1.97, 7.11, 16.93], [0.01, 0.0, 17.82], [1.97, 4.45, 17.82], [2.09, 6.22, 18.71], [3.95, 6.22, 18.71], [1.97, 1.78, 18.71], [0.01, 3.56, 19.6], [1.97, 8.0, 19.6], [2.09, 0.89, 20.48], [3.95, 0.89, 20.48], [1.97, 5.33, 20.48], [0.01, 7.14, 21.37], [1.97, 2.69, 21.41], [2.06, 4.47, 22.22], [3.93, 4.45, 22.3], [1.98, 0.0, 22.24], [8.06, 1.76, 23.08], [1.96, 6.23, 23.18], [2.13, 8.0, 24.03], [3.94, 7.99, 24.02], [1.9, 3.64, 24.12], [0.01, 5.41, 25.02], [1.94, 0.92, 24.78], [1.93, 2.5, 25.62], [3.96, 2.74, 25.56], [1.97, 7.18, 25.8], [4.01, 5.44, 7.34], [6.0, 1.15, 7.21], [6.09, 2.57, 8.19], [8.01, 2.9, 8.0], [6.01, 7.04, 8.07], [4.05, 0.02, 8.64], [5.99, 4.55, 8.8], [6.09, 6.31, 9.78], [8.0, 6.26, 9.81], [6.01, 1.81, 9.85], [4.05, 3.61, 10.75], [5.99, 8.04, 10.69], [6.15, 0.86, 11.61], [7.98, 0.89, 11.57], [6.01, 5.32, 11.61], [4.05, 7.11, 12.48], [6.01, 2.67, 12.48], [6.13, 4.45, 13.37], [7.99, 4.45, 13.37], [6.01, 0.0, 13.37], [4.05, 1.78, 14.26], [6.01, 6.22, 14.26], [6.13, 8.0, 15.15], [7.99, 8.0, 15.15], [6.01, 3.56, 15.15], [4.05, 5.33, 16.04], [6.01, 0.89, 16.04], [6.13, 2.67, 16.93], [7.99, 2.67, 16.93], [6.01, 7.11, 16.93], [4.05, 0.0, 17.82], [6.01, 4.45, 17.82], [6.13, 6.22, 18.71], [7.99, 6.22, 18.71], [6.01, 1.78, 18.71], [4.05, 3.56, 19.6], [6.01, 8.0, 19.6], [6.13, 0.89, 20.48], [7.99, 0.89, 20.48], [6.01, 5.33, 20.48], [4.06, 7.14, 21.36], [6.02, 2.7, 21.41], [6.15, 4.49, 22.23], [7.99, 4.48, 22.27], [6.01, 0.01, 22.25], [4.06, 1.76, 23.11], [6.01, 6.21, 23.2], [6.17, 8.02, 24.11], [7.97, 7.99, 23.99], [6.08, 3.63, 24.14], [4.05, 5.34, 24.81], [6.01, 0.91, 24.86], [6.13, 2.52, 25.68], [8.01, 2.66, 25.83], [6.07, 7.18, 25.89], [1.43, 2.76, 37.42], [3.16, 4.24, 37.49], [4.9, 2.76, 37.59], [5.45, 4.25, 37.03], [7.22, 5.73, 36.68], [0.96, 4.24, 36.8], [2.43, 4.24, 35.37], [4.28, 2.76, 35.32], [6.15, 4.24, 35.31], [6.53, 5.72, 34.5], [0.36, 4.25, 34.42], [2.22, 5.73, 34.34], [3.63, 2.76, 33.09], [5.5, 4.24, 33.01], [7.41, 2.76, 32.96], [7.78, 4.25, 32.16], [1.61, 5.72, 32.1], [3.47, 4.24, 32.05], [4.87, 4.24, 30.79], [6.75, 2.76, 30.72], [0.56, 4.25, 30.62], [0.95, 5.73, 29.8], [2.82, 4.24, 29.79], [4.7, 5.74, 29.76], [6.08, 2.78, 28.46], [7.91, 4.25, 28.43], [1.7, 2.76, 28.2], [2.17, 4.26, 27.53], [3.94, 5.73, 27.76], [5.75, 4.26, 27.6], [1.43, 5.72, 37.42], [3.16, 7.21, 37.49], [4.9, 5.73, 37.59], [5.45, 7.21, 37.03], [7.22, 8.69, 36.68], [0.96, 7.21, 36.8], [2.43, 7.21, 35.37], [4.28, 5.73, 35.32], [6.15, 7.21, 35.31], [6.53, 8.69, 34.5], [0.36, 7.21, 34.42], [2.22, 8.69, 34.34], [3.63, 5.72, 33.09], [5.5, 7.2, 33.01], [7.41, 5.73, 32.96], [7.78, 7.21, 32.16], [1.61, 8.69, 32.1], [3.46, 7.2, 32.02], [4.87, 7.21, 30.8], [6.74, 5.73, 30.7], [0.57, 7.21, 30.62], [0.95, 8.68, 29.8], [2.84, 7.21, 29.81], [4.69, 8.66, 29.72], [6.1, 5.76, 28.37], [7.93, 7.21, 28.46], [1.64, 5.75, 28.13], [2.01, 7.21, 27.21], [3.96, 8.67, 27.66], [5.8, 7.2, 27.3], [1.43, 8.69, 37.42], [3.16, 1.28, 37.49], [4.9, 8.69, 37.59], [5.45, 1.28, 37.03], [7.22, 2.76, 36.68], [0.96, 1.28, 36.8], [2.43, 1.28, 35.37], [4.28, 8.69, 35.32], [6.15, 1.28, 35.31], [6.53, 2.76, 34.5], [0.36, 1.28, 34.42], [2.22, 2.76, 34.34], [3.63, 8.68, 33.09], [5.5, 1.28, 33.01], [7.41, 8.69, 32.96], [7.78, 1.28, 32.16], [1.61, 2.76, 32.1], [3.47, 1.28, 32.05], [4.88, 1.27, 30.78], [6.74, 8.68, 30.7], [0.56, 1.27, 30.61], [0.92, 2.76, 29.82], [2.82, 1.28, 29.81], [4.7, 2.76, 29.77], [6.09, 8.63, 28.37], [7.93, 1.28, 28.4], [1.68, 8.65, 28.16], [2.21, 1.26, 27.62], [3.98, 2.76, 27.61], [5.7, 1.25, 27.74]], "relaxed_positions_A": [[8.05, 5.44, 7.34], [1.96, 1.15, 7.21], [2.06, 2.57, 8.19], [3.97, 2.9, 8.0], [1.98, 7.04, 8.07], [0.01, 0.02, 8.64], [1.96, 4.55, 8.8], [2.05, 6.31, 9.78], [3.96, 6.26, 9.81], [1.97, 1.81, 9.85], [0.01, 3.61, 10.75], [1.95, 8.04, 10.69], [2.11, 0.86, 11.61], [3.94, 0.89, 11.57], [1.97, 5.32, 11.61], [0.01, 7.11, 12.48], [1.97, 2.67, 12.48], [2.09, 4.45, 13.37], [3.95, 4.45, 13.37], [1.97, 0.0, 13.37], [0.01, 1.78, 14.26], [1.97, 6.22, 14.26], [2.09, 8.0, 15.15], [3.95, 8.0, 15.15], [1.97, 3.56, 15.15], [0.01, 5.33, 16.04], [1.97, 0.89, 16.04], [2.09, 2.67, 16.93], [3.95, 2.67, 16.93], [1.97, 7.11, 16.93], [0.01, 0.0, 17.82], [1.97, 4.45, 17.82], [2.09, 6.22, 18.71], [3.95, 6.22, 18.71], [1.97, 1.78, 18.71], [0.01, 3.56, 19.6], [1.97, 8.0, 19.6], [2.09, 0.89, 20.48], [3.95, 0.89, 20.48], [1.97, 5.33, 20.48], [0.0, 7.13, 21.38], [1.97, 2.68, 21.39], [2.07, 4.46, 22.24], [3.94, 4.46, 22.28], [1.98, 0.0, 22.22], [8.06, 1.75, 23.07], [1.96, 6.23, 23.16], [2.11, 8.0, 24.04], [3.93, 7.98, 24.04], [1.95, 3.66, 24.08], [-0.0, 5.41, 25.0], [1.95, 0.92, 24.76], [1.91, 2.49, 25.62], [3.97, 2.73, 25.58], [1.91, 7.17, 25.8], [4.01, 5.44, 7.34], [6.0, 1.15, 7.21], [6.09, 2.57, 8.19], [8.01, 2.9, 8.0], [6.01, 7.04, 8.07], [4.05, 0.02, 8.64], [5.99, 4.55, 8.8], [6.09, 6.31, 9.78], [8.0, 6.26, 9.81], [6.01, 1.81, 9.85], [4.05, 3.61, 10.75], [5.99, 8.04, 10.69], [6.15, 0.86, 11.61], [7.98, 0.89, 11.57], [6.01, 5.32, 11.61], [4.05, 7.11, 12.48], [6.01, 2.67, 12.48], [6.13, 4.45, 13.37], [7.99, 4.45, 13.37], [6.01, 0.0, 13.37], [4.05, 1.78, 14.26], [6.01, 6.22, 14.26], [6.13, 8.0, 15.15], [7.99, 8.0, 15.15], [6.01, 3.56, 15.15], [4.05, 5.33, 16.04], [6.01, 0.89, 16.04], [6.13, 2.67, 16.93], [7.99, 2.67, 16.93], [6.01, 7.11, 16.93], [4.05, 0.0, 17.82], [6.01, 4.45, 17.82], [6.13, 6.22, 18.71], [7.99, 6.22, 18.71], [6.01, 1.78, 18.71], [4.05, 3.56, 19.6], [6.01, 8.0, 19.6], [6.13, 0.89, 20.48], [7.99, 0.89, 20.48], [6.01, 5.33, 20.48], [4.06, 7.13, 21.38], [6.01, 2.68, 21.39], [6.15, 4.48, 22.26], [7.99, 4.46, 22.27], [6.01, 0.01, 22.24], [4.06, 1.75, 23.12], [6.0, 6.21, 23.19], [6.17, 8.04, 24.13], [7.96, 7.98, 23.98], [6.03, 3.63, 24.09], [4.03, 5.33, 24.81], [6.01, 0.91, 24.84], [6.17, 2.54, 25.69], [8.04, 2.69, 25.63], [6.08, 7.18, 25.92], [1.43, 2.75, 37.46], [3.16, 4.24, 37.52], [4.9, 2.75, 37.62], [5.45, 4.24, 37.07], [7.22, 5.72, 36.71], [0.96, 4.23, 36.83], [2.43, 4.24, 35.41], [4.28, 2.75, 35.35], [6.15, 4.23, 35.34], [6.53, 5.72, 34.54], [0.36, 4.24, 34.46], [2.23, 5.72, 34.38], [3.64, 2.75, 33.12], [5.5, 4.23, 33.05], [7.41, 2.75, 33.0], [7.79, 4.24, 32.2], [1.62, 5.71, 32.14], [3.49, 4.23, 32.07], [4.86, 4.24, 30.82], [6.72, 2.75, 30.74], [0.56, 4.24, 30.65], [0.95, 5.73, 29.83], [2.81, 4.23, 29.81], [4.72, 5.73, 29.78], [6.1, 2.77, 28.48], [7.91, 4.24, 28.47], [1.71, 2.75, 28.22], [2.17, 4.25, 27.55], [3.97, 5.73, 27.77], [5.82, 4.25, 27.58], [1.43, 5.72, 37.46], [3.16, 7.2, 37.52], [4.9, 5.72, 37.62], [5.45, 7.2, 37.07], [7.22, 8.68, 36.71], [0.96, 7.2, 36.83], [2.43, 7.2, 35.41], [4.28, 5.72, 35.35], [6.15, 7.2, 35.34], [6.53, 8.68, 34.54], [0.36, 7.2, 34.46], [2.23, 8.68, 34.38], [3.64, 5.71, 33.12], [5.5, 7.19, 33.05], [7.41, 5.72, 33.0], [7.79, 7.2, 32.2], [1.61, 8.68, 32.14], [3.48, 7.2, 32.06], [4.85, 7.2, 30.83], [6.75, 5.72, 30.74], [0.57, 7.2, 30.65], [0.95, 8.67, 29.83], [2.86, 7.2, 29.85], [4.72, 8.65, 29.76], [6.1, 5.75, 28.41], [7.98, 7.21, 28.47], [1.68, 5.74, 28.17], [2.11, 7.19, 27.19], [3.98, 8.66, 27.72], [5.79, 7.2, 27.32], [1.43, 8.68, 37.46], [3.16, 1.27, 37.52], [4.9, 8.68, 37.62], [5.45, 1.27, 37.07], [7.22, 2.76, 36.71], [0.96, 1.27, 36.83], [2.43, 1.27, 35.41], [4.28, 8.68, 35.35], [6.15, 1.27, 35.34], [6.53, 2.75, 34.54], [0.36, 1.27, 34.46], [2.23, 2.75, 34.38], [3.64, 8.67, 33.12], [5.5, 1.27, 33.05], [7.41, 8.68, 33.0], [7.79, 1.27, 32.2], [1.61, 2.75, 32.13], [3.49, 1.27, 32.07], [4.86, 1.26, 30.82], [6.74, 8.68, 30.75], [0.55, 1.26, 30.64], [0.94, 2.75, 29.85], [2.81, 1.26, 29.82], [4.7, 2.75, 29.79], [6.09, 8.62, 28.41], [7.94, 1.27, 28.46], [1.71, 8.64, 28.18], [2.2, 1.25, 27.62], [3.98, 2.74, 27.6], [5.75, 1.25, 27.73]], "largest_force_eV_per_A": 0.078}, "notes_on_the_results": {"warnings": ["The Fermi level has reached r²SCAN's own conduction band, whose carriers hold it back, so the barriers are less sure. The edges are read just behind the relaxed atoms."]}, "run_times": ["structure search with the learned potential PET-MAD and D3 (200 atoms): 414 s on 16 vCPUs (AMD EPYC).", "r²SCAN+rVV10 potentials and edges of a bulk crystal in our DFT code (5 atoms): 7 s on 16 vCPUs (Intel Xeon).", "HSE06 band edges of a bulk crystal in our DFT code (5 atoms): 14 s on 16 vCPUs (Intel Xeon).", "r²SCAN+rVV10 relaxation of a slab in our DFT code, 5 runs (90 to 200 atoms): 65 to 734 s each on 16 vCPUs (AMD EPYC, Intel Xeon).", "r²SCAN+rVV10 single point of a slab in our DFT code, 5 runs (90 to 200 atoms): 76 to 680 s each on 16 vCPUs (AMD EPYC, Intel Xeon)."]}